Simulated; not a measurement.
{"series": "Reactions of Ti(CH3)Cl3 in the gas: abstraction at C–H", "what_changes": "the other molecule", "about": "These values are gathered from the members' own records, and the series may have further members that aren't given here. A pair of members is compared in the methods that have both. The methods disagree on it if two put it in opposite orders, each by more than any stated margin, and it's otherwise too close to tell if one is within that margin. Signs are counted likewise. A percentage is null where the mean size is within the margin. Agreement between methods doesn't show that they're right.", "quantities": [{"quantity": "the reaction's enthalpy at 298 K, in kJ/mol", "methods_and_checks": ["Single points in def2-TZVPD in PySCF, on ωB97X-D3(BJ) structures (or in a few cases ωB97X-V's) that the learned potential OrbMol-v2 proposed, with harmonic thermal terms. Each is one reaction of free molecules in the gas, which was listed by rule, and the pair may react faster in another way. Against measurements on small molecules, ωB97M-V missed three of our five marks. Its reaction enthalpies are off by 7 kJ/mol on average (8%) in 27 cases with no transition metal, which passed, and by 20 (24%) in 14 with one, which missed. Its 16 rates of abstraction are off threefold on average, which passed. Its 12 other rates are off twentyfold, and their changes between like cases by 106%, which missed. The worst are its only two of transition metals: Ti(NMe2)4 with NH3 is ten million times too slow, for no known reason, and Fe(CO)4 with H2, which changes spin, 20,000 times too fast. Its 20 activation energies are off by 7 kJ/mol (42%), which missed. In that order CCSD(T), which lacks that Ti case, is off by 6%, 16%, elevenfold, eightfold and 21%. Four more cases have no calculated rate. Nearly all the rates are of silanes and germanes, and none is of Mo, W, Ru, Rh or Ir, nor of an exchange between centres, a silylation, an addition to an oxo or a transfer of O."], "members": [{"member": "Ti(CH3)Cl3 + CH3 → Ti(CH2)Cl3 + CH4", "ωB97M-V": -23.3, "PW6B95-D3(BJ)": -27.3, "PBE0-D3(BJ)": -23.3, "r²SCAN-D4": -21.9}, {"member": "Ti(CH3)Cl3 + Cl → Ti(CH2)Cl3 + HCl", "ωB97M-V": -15.8, "PW6B95-D3(BJ)": -16.8, "PBE0-D3(BJ)": -19.9, "r²SCAN-D4": -30.1}, {"member": "Ti(CH3)Cl3 + H → Ti(CH2)Cl3 + H2", "ωB97M-V": -15.7, "PW6B95-D3(BJ)": -19.1, "PBE0-D3(BJ)": -12.2, "r²SCAN-D4": -30.8}, {"member": "Ti(CH3)Cl3 + NH2 → Ti(CH2)Cl3 + NH3", "ωB97M-V": -31.6, "PW6B95-D3(BJ)": -32.3, "PBE0-D3(BJ)": -31.8, "r²SCAN-D4": -32.1}, {"member": "Ti(CH3)Cl3 + O → Ti(CH2)Cl3 + OH (O as a triplet)", "note": "Its own record has doubts.", "ωB97M-V": -14.3, "PW6B95-D3(BJ)": -14.1, "PBE0-D3(BJ)": -19.8, "r²SCAN-D4": -36.9}, {"member": "Ti(CH3)Cl3 + OH → Ti(CH2)Cl3 + H2O", "ωB97M-V": -74.2, "PW6B95-D3(BJ)": -74.5, "PBE0-D3(BJ)": -75.1, "r²SCAN-D4": -80.4}], "agreement": {"margin": 4.0, "all methods": {"on_each_member's_sign": {"agree": 6, "disagree": 0}, "on_each_pair's_order": {"agree": 6, "disagree": 5, "too_close_to_tell": 4}}, "PW6B95-D3(BJ) against ωB97M-V": {"on_each_member's_sign": {"agree": 6, "disagree": 0}, "on_each_pair's_order": {"agree": 12, "disagree": 0, "too_close_to_tell": 3}, "mean_difference": -1.53, "mean_absolute_difference_as_percent_of_the_mean_size": 5.5, "mean_absolute_difference_in_changes_between_members_as_percent_of_their_mean_size": 8.6}, "PBE0-D3(BJ) against ωB97M-V": {"on_each_member's_sign": {"agree": 6, "disagree": 0}, "on_each_pair's_order": {"agree": 10, "disagree": 0, "too_close_to_tell": 5}, "mean_difference": -1.2, "mean_absolute_difference_as_percent_of_the_mean_size": 8.1, "mean_absolute_difference_in_changes_between_members_as_percent_of_their_mean_size": 16.4}, "r²SCAN-D4 against ωB97M-V": {"on_each_member's_sign": {"agree": 6, "disagree": 0}, "on_each_pair's_order": {"agree": 6, "disagree": 4, "too_close_to_tell": 5}, "mean_difference": -9.55, "mean_absolute_difference_as_percent_of_the_mean_size": 34.4, "mean_absolute_difference_in_changes_between_members_as_percent_of_their_mean_size": 48.5}}}, {"quantity": "the enthalpy of the fastest path's highest saddle over the free reactants at 298 K, in kJ/mol", "methods_and_checks": ["Single points in def2-TZVPD in PySCF, on ωB97X-D3(BJ) structures (or in a few cases ωB97X-V's) that the learned potential OrbMol-v2 proposed, with harmonic thermal terms. Each is one reaction of free molecules in the gas, which was listed by rule, and the pair may react faster in another way. Against measurements on small molecules, ωB97M-V missed three of our five marks. Its reaction enthalpies are off by 7 kJ/mol on average (8%) in 27 cases with no transition metal, which passed, and by 20 (24%) in 14 with one, which missed. Its 16 rates of abstraction are off threefold on average, which passed. Its 12 other rates are off twentyfold, and their changes between like cases by 106%, which missed. The worst are its only two of transition metals: Ti(NMe2)4 with NH3 is ten million times too slow, for no known reason, and Fe(CO)4 with H2, which changes spin, 20,000 times too fast. Its 20 activation energies are off by 7 kJ/mol (42%), which missed. In that order CCSD(T), which lacks that Ti case, is off by 6%, 16%, elevenfold, eightfold and 21%. Four more cases have no calculated rate. Nearly all the rates are of silanes and germanes, and none is of Mo, W, Ru, Rh or Ir, nor of an exchange between centres, a silylation, an addition to an oxo or a transfer of O."], "members": [{"member": "Ti(CH3)Cl3 + CH3 → Ti(CH2)Cl3 + CH4", "ωB97M-V": 35.9, "PW6B95-D3(BJ)": 22.7, "PBE0-D3(BJ)": 17.9, "r²SCAN-D4": 16.3}, {"member": "Ti(CH3)Cl3 + Cl → Ti(CH2)Cl3 + HCl", "ωB97M-V": 0.5, "PW6B95-D3(BJ)": -12.5, "PBE0-D3(BJ)": -22.3, "r²SCAN-D4": -37.4}, {"member": "Ti(CH3)Cl3 + H → Ti(CH2)Cl3 + H2", "ωB97M-V": 30.9, "PW6B95-D3(BJ)": 19.9, "PBE0-D3(BJ)": 16.0, "r²SCAN-D4": -1.6}, {"member": "Ti(CH3)Cl3 + NH2 → Ti(CH2)Cl3 + NH3", "ωB97M-V": 28.8, "PW6B95-D3(BJ)": 18.0, "PBE0-D3(BJ)": 10.2, "r²SCAN-D4": 1.9}, {"member": "Ti(CH3)Cl3 + O → Ti(CH2)Cl3 + OH (O as a triplet)", "note": "Its own record has doubts.", "ωB97M-V": 24.5, "PW6B95-D3(BJ)": 14.1, "PBE0-D3(BJ)": 5.1, "r²SCAN-D4": -18.9}, {"member": "Ti(CH3)Cl3 + OH → Ti(CH2)Cl3 + H2O", "ωB97M-V": 5.7, "PW6B95-D3(BJ)": -4.9, "PBE0-D3(BJ)": -9.4, "r²SCAN-D4": -22.8}], "agreement": {"margin": 4.0, "all methods": {"on_each_member's_sign": {"agree": 1, "disagree": 2, "too_close_to_tell": 3}, "on_each_pair's_order": {"agree": 11, "disagree": 0, "too_close_to_tell": 4}}, "PW6B95-D3(BJ) against ωB97M-V": {"on_each_member's_sign": {"agree": 4, "disagree": 1, "too_close_to_tell": 1}, "on_each_pair's_order": {"agree": 12, "disagree": 0, "too_close_to_tell": 3}, "mean_difference": -11.5, "mean_absolute_difference_as_percent_of_the_mean_size": 54.6, "mean_absolute_difference_in_changes_between_members_as_percent_of_their_mean_size": 8.3}, "PBE0-D3(BJ) against ωB97M-V": {"on_each_member's_sign": {"agree": 4, "disagree": 1, "too_close_to_tell": 1}, "on_each_pair's_order": {"agree": 13, "disagree": 0, "too_close_to_tell": 2}, "mean_difference": -18.1, "mean_absolute_difference_as_percent_of_the_mean_size": 86.1, "mean_absolute_difference_in_changes_between_members_as_percent_of_their_mean_size": 20.6}, "r²SCAN-D4 against ωB97M-V": {"on_each_member's_sign": {"agree": 1, "disagree": 2, "too_close_to_tell": 3}, "on_each_pair's_order": {"agree": 13, "disagree": 0, "too_close_to_tell": 2}, "mean_difference": -31.5, "mean_absolute_difference_as_percent_of_the_mean_size": 149.5, "mean_absolute_difference_in_changes_between_members_as_percent_of_their_mean_size": 60.7}}}]}